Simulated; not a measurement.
{"material": "P-3m1 Ag₂F(10-10) on P4₂/nmc ZrO₂(001)", "family": "metals on semiconductors and insulators", "design": {"substrate": "ZrO2 P4_2/nmc", "film": "Ag2F", "fit": 1}, "method": "One abrupt interface between two stoichiometric slabs in vacuum, at 0 K, with the film strained to the substrate. Indices are on the axes of each space group's standard setting. Each crystal was relaxed beforehand in r²SCAN+rVV10 in VASP. The learned potential PET-MAD ranked its faces and endings, and with D3 chose the arrangement, and but for magnetic metals and some other magnets set the film's thinning and inner displacements and each slab's far face, which DFT holds as they are. r²SCAN+rVV10 in our DFT code (PAW, 480 eV, dipole correction) relaxed up to 6 Å on each side of the interface, and the same atoms of each slab alone, for up to three pairs of endings. The values are those of the pair with the highest work of separation less the cost of its two cuts, which is the potential's less what the bare slabs gain in DFT. Band edges are those of the unstrained bulk crystals in HSE06, plus any spin–orbit shift from r²SCAN in VASP, lined up by the atoms' potentials in each slab's middle, and followed to the interface along any field there.", "check_against_measurements": {"summary": "The barriers were compared with published measurements on 249 pairs, whatever face was measured and with a pair's two barriers related by its measured gap, and were 0.45 eV off for electrons and 0.53 for holes (root mean square), with the largest misses on wide gaps. Their differences between two substrates under one metal beat predicting none, though for electrons only narrowly without the gaps of over 5 eV, but those between two metals on one substrate didn't: they were 0.44 eV off against 0.38, though 70% of those measured at 0.2 eV or more had the right sign. The works were compared with those of 62 pairs, mostly from liquid drops on ceramics or glass and then raised by 28% (the median by which the solid metals' calculated surface energies exceed their liquids' measured surface tensions), and were 0.76 J/m² too high on average, most of all on nitrides, SiC and diamond, and their differences were worse than predicting none (1.04 against 0.54 J/m²). The dipole is unchecked. Where two metals' barriers were calculated to differ by 0.65 eV or more, the measured difference was typically a third of that, so a ranking of metals is the calculation's, and may not hold in real contacts. The 25 electron barriers that were calculated at 0.6 eV or less, with 1.5 eV or more for holes, were 0.5 eV too low on average. About a fifth of the library was added after this comparison: most of its magnets, ordered alloys and semimetals, every crystal of over 24 atoms, and those with Pr, Nd or a noble gas. Eleven electron barriers with those metals, seven of them Cr's, were then 0.77 eV off, or 0.43 without Cr on BN, which was 2.2 eV too low. Three more were stopped unfinished.", "properties": {"electron barrier": {"bar": "missed, with an error in a change of substrate of 0.63 eV, against a bar of 0.40 and 1.31 for predicting no change", "least_change_taken_as_resolved": "0.65 eV"}, "hole barrier": {"bar": "missed, with an error in a change of substrate of 0.80 eV, against a bar of 0.40 and 1.71 for predicting no change", "least_change_taken_as_resolved": "0.8 eV"}}, "failed": {"a barrier's change between two metals on one substrate": "an error of 0.44 eV, against a bar of 0.40 and 0.38 for predicting no change", "work of separation": "an error in a change of 1.04 J/m², against a bar of 0.45 and 0.54 for predicting no change"}}, "known_limit": "Against measurements of liquid metals on crystals with a gap, this method's works of separation did worse than predicting no change. They are those of ideal, clean faces, and can be many times the measured ones, above all on diamond, SiC and nitrides.", "warnings": ["Nothing tests how far the two crystals would react in time, or whether this interface could be grown. Other faces, endings or oxygen contents can give very different values."], "caution": "Some of these results are doubtful; see the notes after them.", "substrate": {"formula": "ZrO2", "space_group": "P4_2/nmc", "lattice_lengths_A": [3.596, 3.596, 5.201], "face": "(001)", "cells_in_the_ending": 1, "outer_planes_before_relaxing": "O, Zr at 1.0 Å, O at 2.1 Å, O at 2.6 Å", "on_the_relaxed_bare_face": "each element's outermost atom lies at a depth of 0.0 Å for O and 0.9 Å for Zr", "hse06_gap_eV": 5.69, "r2scan_rvv10_gap_without_spin_orbit_coupling_eV": 4.58, "spin_orbit_coupling_included": true, "bare_ionisation_energy_eV": 8.9, "bare_electron_affinity_eV": 3.21}, "film": {"formula": "Ag2F", "space_group": "P-3m1", "lattice_lengths_A": [2.97, 2.97, 5.714], "face": "(10-10)", "cells_in_the_ending": 1, "outer_planes_before_relaxing": "Ag, F at 0.9 Å, Ag at 1.7 Å, Ag at 2.6 Å", "on_the_relaxed_bare_face": "each element's outermost atom lies at a depth of 0.0 Å for F and 0.3 Å for Ag", "note": "The lattice lengths are the unstrained crystal's, and the bare levels the strained film's.", "bare_work_function_eV": 5.08}, "fit": "4 cells of Ag₂F(10-10) on 5 of ZrO₂(001), with [2-423] along [120], in 64.7 Å² and 165 atoms; the film is strained by −0.5% and −4.3% in the plane and +3.1% along its normal", "values": {"electron_barrier_eV": 2.79, "hole_barrier_eV": 2.9, "work_of_separation_J_per_m2": 1.53, "shortest_distance_across_A": 2.16, "interface_dipole_eV": -0.92}, "standard_errors": {}, "definitions": {"electron_barrier_eV": "The substrate's conduction edge less the Fermi level.", "hole_barrier_eV": "The Fermi level less the substrate's valence edge.", "work_of_separation_J_per_m2": "The energy to part the interface into two relaxed slabs, with the film still strained.", "shortest_distance_across_A": "The shortest distance between an atom of the substrate and one of the film.", "interface_dipole_eV": "How far joining raises the film's levels against the substrate's, from where a common vacuum level puts them."}, "search": ["the learned potential PET-MAD, with D3's dispersion, relaxed 30 placings, and has a work of separation of 1.52 J/m² for this one", "ZrO₂ ends, before relaxing and in one cell of its face, in O, Zr at 1.0 Å, O at 2.1 Å, O at 2.6 Å", "Ag₂F ends, before relaxing and in one cell of its face, in Ag, F at 0.9 Å, Ag at 1.7 Å, Ag at 2.6 Å"], "other_endings": [], "bonding": "shortest distance across 2.16 Å (Ag–O, the film's atom first); contacts within 1.17 times their covalent radii and 0.7 Å of both atoms' shortest: Ag–O 9.3 per nm² at 2.16–2.41 Å, F–Zr 9.3 per nm² at 2.19–2.34 Å", "structure": {"cell_A": [[3.596, 7.192, 0.0], [-7.192, 3.596, 0.0], [0.0, 0.0, 44.8]], "symbols": "O Zr O O Zr O O Zr O O Zr O O Zr O O Zr O O Zr O O Zr O O Zr O O Zr O O Zr O O Zr O O Zr O O Zr O O Zr O O Zr O O Zr O O Zr O O Zr O O Zr O O Zr O O Zr O O Zr O O Zr O O Zr O O Zr O O Zr O O Zr O O Zr O O Zr O O Zr O O Zr O O Zr O O Zr O O Zr O Ag F Ag Ag F Ag Ag F Ag Ag F Ag Ag F Ag Ag F Ag Ag F Ag Ag F Ag Ag F Ag Ag F Ag Ag F Ag Ag F Ag Ag F Ag Ag F Ag Ag F Ag Ag F Ag Ag F Ag Ag F Ag Ag F Ag Ag F Ag", "substrate_atoms": 105, "positions_from_the_learned_potential_A": [[-1.82, 3.6, 6.68], [-1.81, 5.4, 7.63], [-3.61, 5.4, 8.57], [-1.81, 3.6, 9.3], [-3.61, 3.6, 10.27], [-3.6, 5.4, 11.27], [-1.8, 3.6, 11.88], [-1.8, 5.39, 12.89], [-3.6, 5.39, 13.93], [-1.8, 3.6, 14.45], [-3.6, 3.6, 15.49], [-3.6, 5.39, 16.53], [-1.8, 3.6, 17.05], [-1.8, 5.39, 18.09], [-3.59, 5.42, 19.09], [-1.79, 3.61, 19.7], [-3.59, 3.55, 20.7], [-3.79, 5.34, 21.63], [-1.85, 3.58, 22.36], [-1.65, 5.34, 23.43], [-3.66, 5.43, 24.26], [-1.82, 7.2, 6.68], [-1.81, 9.0, 7.63], [-3.61, 9.0, 8.57], [-1.81, 7.2, 9.3], [-3.61, 7.19, 10.27], [-3.6, 8.99, 11.27], [-1.8, 7.19, 11.88], [-1.8, 8.99, 12.89], [-3.6, 8.99, 13.93], [-1.8, 7.19, 14.45], [-3.6, 7.19, 15.49], [-3.6, 8.99, 16.53], [-1.8, 7.19, 17.05], [-1.8, 8.99, 18.09], [-3.6, 8.99, 19.1], [-1.8, 7.21, 19.65], [-3.6, 7.16, 20.69], [-3.62, 9.0, 21.67], [-1.91, 7.05, 22.25], [-1.81, 8.83, 23.25], [-3.56, 8.89, 24.32], [-5.41, 3.6, 6.68], [-5.41, 5.4, 7.63], [-0.02, 1.81, 8.57], [-5.41, 3.6, 9.3], [3.58, 7.19, 10.27], [-0.01, 1.8, 11.27], [-5.4, 3.6, 11.88], [-5.39, 5.39, 12.89], [0.0, 1.8, 13.93], [-5.39, 3.6, 14.45], [0.0, 0.0, 15.49], [0.0, 1.8, 16.53], [-5.39, 3.6, 17.05], [-5.39, 5.39, 18.09], [-0.0, 1.79, 19.13], [-5.39, 3.6, 19.7], [-0.0, 0.04, 20.71], [0.04, 1.86, 21.74], [-5.53, 3.54, 22.45], [-5.38, 5.42, 23.18], [0.17, 1.89, 24.42], [1.78, 3.6, 6.68], [1.78, 5.4, 7.63], [-0.02, 5.4, 8.57], [1.78, 3.6, 9.3], [-0.02, 3.6, 10.27], [-0.01, 5.4, 11.27], [1.8, 3.6, 11.88], [1.8, 5.39, 12.89], [0.0, 5.39, 13.93], [-5.39, 7.19, 14.45], [0.0, 3.6, 15.49], [0.0, 5.39, 16.53], [-5.39, 7.19, 17.05], [1.8, 5.39, 18.09], [-0.0, 5.4, 19.13], [1.78, 3.6, 19.69], [0.0, 3.64, 20.72], [-0.02, 5.43, 21.75], [1.83, 3.68, 22.37], [1.93, 5.55, 23.28], [0.2, 5.19, 24.3], [1.78, 7.2, 6.68], [-1.81, 1.8, 7.63], [-3.61, 1.81, 8.57], [1.78, 7.2, 9.3], [-0.02, 7.19, 10.27], [-0.01, 8.99, 11.27], [1.8, 7.19, 11.88], [-1.8, 1.8, 12.89], [-3.6, 1.8, 13.93], [1.8, 7.19, 14.45], [0.0, 7.19, 15.49], [-3.6, 1.8, 16.53], [1.8, 7.19, 17.05], [-1.8, 1.8, 18.09], [-3.59, 1.82, 19.11], [1.79, 7.19, 19.67], [-0.01, 7.19, 20.67], [-0.19, 8.95, 21.67], [1.82, 7.33, 22.3], [-1.7, 1.85, 23.51], [-3.65, 1.96, 24.25], [-1.19, 2.68, 37.9], [1.14, 7.95, 38.12], [1.18, 3.47, 36.86], [-1.17, 4.18, 35.52], [-2.52, 2.23, 35.08], [-5.32, 5.78, 33.92], [-0.7, 2.84, 33.01], [1.71, 8.09, 32.14], [1.37, 3.46, 31.23], [-1.16, 4.12, 30.37], [-2.27, 2.33, 29.31], [-5.17, 5.8, 28.18], [0.22, 3.17, 26.34], [-1.78, 3.65, 24.97], [-4.03, 7.16, 25.87], [3.3, 7.17, 37.9], [2.04, 5.26, 38.12], [-5.11, 4.37, 36.86], [-0.27, 1.49, 35.52], [1.97, 6.72, 35.08], [-4.42, 3.09, 33.92], [-6.99, 3.74, 33.01], [2.61, 5.4, 32.14], [-4.94, 4.43, 31.22], [-0.14, 1.51, 29.85], [2.13, 6.78, 29.56], [-4.47, 3.1, 28.62], [-6.62, 3.8, 26.76], [1.84, 7.31, 24.85], [-3.91, 4.33, 26.18], [-2.99, 8.07, 37.9], [-4.25, 6.16, 38.12], [-0.62, 8.87, 36.86], [-2.97, 9.58, 35.52], [-4.32, 7.62, 35.08], [0.07, 7.58, 33.92], [-2.5, 8.24, 33.01], [-3.68, 6.3, 32.14], [-0.36, 8.94, 31.21], [-3.0, 9.61, 30.39], [-4.2, 7.6, 29.55], [0.09, 7.52, 28.69], [-2.55, 8.17, 27.98], [2.76, 5.63, 27.08], [-0.54, 8.79, 26.31], [-2.09, 5.37, 37.9], [-3.35, 3.46, 38.12], [0.28, 6.17, 36.86], [-2.07, 6.88, 35.52], [-3.42, 4.92, 35.08], [0.97, 4.89, 33.92], [-1.6, 5.54, 33.01], [-2.78, 3.6, 32.14], [0.53, 6.19, 31.26], [-2.04, 6.87, 30.46], [-3.27, 4.99, 29.59], [0.89, 4.71, 28.62], [-1.77, 5.41, 27.79], [-1.64, 7.08, 24.77], [0.38, 6.1, 26.32]], "relaxed_positions_A": [[-1.82, 3.6, 6.68], [-1.81, 5.4, 7.63], [-3.61, 5.4, 8.57], [-1.81, 3.6, 9.3], [-3.61, 3.6, 10.27], [-3.6, 5.4, 11.27], [-1.8, 3.6, 11.88], [-1.8, 5.39, 12.89], [-3.6, 5.39, 13.93], [-1.8, 3.6, 14.45], [-3.6, 3.6, 15.49], [-3.6, 5.39, 16.53], [-1.8, 3.6, 17.05], [-1.8, 5.39, 18.09], [-3.59, 5.41, 19.09], [-1.79, 3.6, 19.7], [-3.59, 3.54, 20.7], [-3.79, 5.34, 21.63], [-1.83, 3.58, 22.35], [-1.65, 5.33, 23.43], [-3.65, 5.43, 24.25], [-1.82, 7.2, 6.68], [-1.81, 9.0, 7.63], [-3.61, 9.0, 8.57], [-1.81, 7.2, 9.3], [-3.61, 7.19, 10.27], [-3.6, 8.99, 11.27], [-1.8, 7.19, 11.88], [-1.8, 8.99, 12.89], [-3.6, 8.99, 13.93], [-1.8, 7.19, 14.45], [-3.6, 7.19, 15.49], [-3.6, 8.99, 16.53], [-1.8, 7.19, 17.05], [-1.8, 8.99, 18.09], [-3.6, 8.99, 19.11], [-1.8, 7.2, 19.64], [-3.6, 7.16, 20.69], [-3.61, 9.0, 21.68], [-1.91, 7.05, 22.25], [-1.82, 8.82, 23.25], [-3.56, 8.88, 24.33], [-5.41, 3.6, 6.68], [-5.41, 5.4, 7.63], [-0.02, 1.81, 8.57], [-5.41, 3.6, 9.3], [3.58, 7.19, 10.27], [-0.01, 1.8, 11.27], [-5.4, 3.6, 11.88], [-5.39, 5.39, 12.89], [0.0, 1.8, 13.93], [-5.39, 3.6, 14.45], [0.0, 0.0, 15.49], [0.0, 1.8, 16.53], [-5.39, 3.6, 17.05], [-5.39, 5.39, 18.09], [-0.01, 1.78, 19.13], [-5.39, 3.59, 19.7], [-0.01, 0.04, 20.7], [0.06, 1.85, 21.73], [-5.51, 3.53, 22.45], [-5.38, 5.41, 23.18], [0.18, 1.88, 24.41], [1.78, 3.6, 6.68], [1.78, 5.4, 7.63], [-0.02, 5.4, 8.57], [1.78, 3.6, 9.3], [-0.02, 3.6, 10.27], [-0.01, 5.4, 11.27], [1.8, 3.6, 11.88], [1.8, 5.39, 12.89], [0.0, 5.39, 13.93], [-5.39, 7.19, 14.45], [0.0, 3.6, 15.49], [0.0, 5.39, 16.53], [-5.39, 7.19, 17.05], [1.8, 5.39, 18.09], [-0.0, 5.39, 19.13], [1.78, 3.59, 19.68], [0.0, 3.64, 20.72], [-0.0, 5.43, 21.75], [1.84, 3.68, 22.36], [1.93, 5.54, 23.27], [0.21, 5.17, 24.3], [1.78, 7.2, 6.68], [-1.81, 1.8, 7.63], [-3.61, 1.81, 8.57], [1.78, 7.2, 9.3], [-0.02, 7.19, 10.27], [-0.01, 8.99, 11.27], [1.8, 7.19, 11.88], [-1.8, 1.8, 12.89], [-3.6, 1.8, 13.93], [1.8, 7.19, 14.45], [0.0, 7.19, 15.49], [-3.6, 1.8, 16.53], [1.8, 7.19, 17.05], [-1.8, 1.8, 18.09], [-3.59, 1.8, 19.11], [1.79, 7.18, 19.67], [-0.02, 7.19, 20.66], [-0.18, 8.94, 21.67], [1.84, 7.33, 22.28], [-1.7, 1.84, 23.5], [-3.64, 1.96, 24.23], [-1.23, 2.67, 37.91], [1.11, 7.95, 38.13], [1.14, 3.47, 36.87], [-1.2, 4.18, 35.53], [-2.56, 2.22, 35.09], [-5.36, 5.78, 33.93], [-0.74, 2.84, 33.02], [1.67, 8.09, 32.15], [1.33, 3.46, 31.25], [-1.19, 4.11, 30.37], [-2.28, 2.31, 29.31], [-5.2, 5.8, 28.19], [0.27, 3.24, 26.28], [-1.78, 3.64, 24.97], [-4.06, 7.16, 25.88], [3.26, 7.17, 37.91], [2.0, 5.25, 38.13], [-5.15, 4.37, 36.87], [-0.31, 1.49, 35.53], [1.93, 6.72, 35.09], [-4.46, 3.09, 33.93], [-7.03, 3.74, 33.02], [2.57, 5.4, 32.15], [-4.98, 4.42, 31.24], [-0.16, 1.51, 29.92], [2.12, 6.8, 29.57], [-4.49, 3.12, 28.65], [-6.55, 3.8, 26.69], [1.85, 7.29, 24.83], [-3.87, 4.34, 26.19], [-3.03, 8.07, 37.91], [-4.29, 6.15, 38.13], [-0.66, 8.86, 36.87], [-3.0, 9.58, 35.53], [-4.36, 7.62, 35.09], [0.04, 7.58, 33.93], [-2.54, 8.24, 33.02], [-3.72, 6.29, 32.15], [-0.42, 8.93, 31.24], [-3.02, 9.6, 30.38], [-4.19, 7.62, 29.56], [0.05, 7.52, 28.72], [-2.53, 8.2, 27.95], [2.78, 5.68, 27.08], [-0.49, 8.8, 26.32], [-2.13, 5.37, 37.91], [-3.39, 3.46, 38.13], [0.24, 6.17, 36.87], [-2.1, 6.88, 35.53], [-3.46, 4.92, 35.09], [0.94, 4.88, 33.93], [-1.64, 5.54, 33.02], [-2.82, 3.6, 32.15], [0.48, 6.18, 31.29], [-2.06, 6.86, 30.45], [-3.27, 4.99, 29.57], [0.88, 4.73, 28.64], [-1.74, 5.45, 27.78], [-1.63, 7.08, 24.76], [0.43, 6.12, 26.34]], "largest_force_eV_per_A": 0.053}, "notes_on_the_results": {"warnings": ["The joined cell has rearranged, moving an atom of F in Ag₂F by 3.1 Å, and another search could end elsewhere.", "The crystals have begun to react or mix, and the values include that. These atoms have lost at least half of their shortest bonds to their own crystal, and are bonded to the other: 2 F of Ag₂F (from Ag to Zr) and 2 Ag of Ag₂F (from F to O)."]}, "run_times": ["structure search with the learned potential PET-MAD and D3 (165 atoms): 559 s on 16 vCPUs (AMD EPYC).", "r²SCAN+rVV10 potentials and edges of a bulk crystal in our DFT code (6 atoms): 4 s on 16 vCPUs (AMD EPYC).", "HSE06 band edges of a bulk crystal in our DFT code (6 atoms): 6 s on 16 vCPUs (AMD EPYC).", "r²SCAN+rVV10 relaxation of a slab in our DFT code, 3 runs (60 to 165 atoms): 65 to 248 s each on 16 vCPUs (Intel Xeon).", "r²SCAN+rVV10 single point of a slab in our DFT code, 3 runs (60 to 165 atoms): 62 to 370 s each on 16 vCPUs (AMD EPYC, Intel Xeon)."]}